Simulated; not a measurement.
{"series": "Wet etching by H₂F₃⁻, with 3 further water molecules: Si(OH)–NHSiH₃, with OH or NHSiH₃ on the centre", "what_changes": "the number of NHSiH₃ groups on the centre", "about": "These values are gathered from the members' own records, and the series may have further members that aren't given here. A pair of members is compared in the methods that have both. The methods disagree on it if two put it in opposite orders, each by more than any stated margin, and it's otherwise too close to tell if one is within that margin. Signs are counted likewise. A percentage is null where the mean size is within the margin. Agreement between methods doesn't show that they're right.", "quantities": [{"quantity": "the free-energy barrier at 25 °C, in kJ/mol, as the largest rise from the separate reactants, their complex or an intermediate", "methods_and_checks": ["Each cluster is a free molecule, whose name gives the bond that breaks after a dash, or as atoms 1 and 2 of its SMILES, and one step's rate isn't a film's etch rate. The functionals' values are def2-TZVPD single points by PySCF 2.15.1, in SMD water unless another continuum is named, on B3LYP-D4's structures, which a learned potential proposed, and with B3LYP-D4's vibrations. Any CCSD(T) is Psi4 1.11's DLPNO, with MP2's correction to the basis limit and ωB97M-V's solvation. The separate reactants are the cluster alone, and the etchant with its waters, each at 1 mol/L but for water, which is pure. Every method's barrier is along the path whose top is the lowest found by ωB97M-V, though it may start from a minimum beside that path, and every method's highest free energy is on that same path, which needn't be the lowest by the other methods. These calculations missed their check against measurements. ωB97M-V's barriers are 13 kJ/mol (17%) off on average for molecules in water, and order 49 of 53 clearly different pairs rightly, but its differences are about as far off as the measured ones are large. Against films' etch rates it's 27 kJ/mol (30%) off for Si, Ge and their compounds, and 44 (54%) too low for metals' oxides. It orders only 24 of 35 clear pairs of films rightly, and wrongly makes nitride faster than silica in dilute HF, and Ge slower than Si in H₂O₂."], "members": [{"member": "Si(OH)₃–NHSiH₃", "note": "Associative.", "ωB97M-V": 50.9, "PBE0-D3(BJ)": 56.6, "r²SCAN-D4": 43.8, "LC-ωPBE-D3(BJ)": 58.0, "ωB97M-V in C-PCM": 59.5}, {"member": "Si(NHSiH₃)(OH)₂–NHSiH₃", "note": "Associative.", "ωB97M-V": 50.4, "PBE0-D3(BJ)": 55.5, "r²SCAN-D4": 42.8, "LC-ωPBE-D3(BJ)": 57.8, "ωB97M-V in C-PCM": 58.9}, {"member": "Si(NHSiH₃)₂(OH)–NHSiH₃", "note": "Associative.", "ωB97M-V": 37.6, "PBE0-D3(BJ)": 50.5, "r²SCAN-D4": 35.8, "LC-ωPBE-D3(BJ)": 46.6, "ωB97M-V in C-PCM": 58.1}], "agreement": {"margin": 4.0, "all methods": {"on_each_member's_sign": {"agree": 3, "disagree": 0}, "on_each_pair's_order": {"agree": 0, "disagree": 0, "too_close_to_tell": 3}}, "PBE0-D3(BJ) against ωB97M-V": {"on_each_member's_sign": {"agree": 3, "disagree": 0}, "on_each_pair's_order": {"agree": 2, "disagree": 0, "too_close_to_tell": 1}, "mean_difference": 7.9, "mean_absolute_difference_as_percent_of_the_mean_size": 17.1, "mean_absolute_difference_in_changes_between_members_as_percent_of_their_mean_size": 58.6}, "r²SCAN-D4 against ωB97M-V": {"on_each_member's_sign": {"agree": 3, "disagree": 0}, "on_each_pair's_order": {"agree": 2, "disagree": 0, "too_close_to_tell": 1}, "mean_difference": -5.5, "mean_absolute_difference_as_percent_of_the_mean_size": 11.9, "mean_absolute_difference_in_changes_between_members_as_percent_of_their_mean_size": 43.6}, "LC-ωPBE-D3(BJ) against ωB97M-V": {"on_each_member's_sign": {"agree": 3, "disagree": 0}, "on_each_pair's_order": {"agree": 2, "disagree": 0, "too_close_to_tell": 1}, "mean_difference": 7.83, "mean_absolute_difference_as_percent_of_the_mean_size": 16.9, "mean_absolute_difference_in_changes_between_members_as_percent_of_their_mean_size": 14.3}, "ωB97M-V in C-PCM against ωB97M-V": {"on_each_member's_sign": {"agree": 3, "disagree": 0}, "on_each_pair's_order": {"agree": 0, "disagree": 0, "too_close_to_tell": 3}, "mean_difference": 12.5, "mean_absolute_difference_as_percent_of_the_mean_size": 27.1, "mean_absolute_difference_in_changes_between_members_as_percent_of_their_mean_size": 90.2}}}, {"quantity": "the path's highest free energy above the separate reactants at 25 °C, in kJ/mol", "methods_and_checks": ["Each cluster is a free molecule, whose name gives the bond that breaks after a dash, or as atoms 1 and 2 of its SMILES, and one step's rate isn't a film's etch rate. The functionals' values are def2-TZVPD single points by PySCF 2.15.1, in SMD water unless another continuum is named, on B3LYP-D4's structures, which a learned potential proposed, and with B3LYP-D4's vibrations. Any CCSD(T) is Psi4 1.11's DLPNO, with MP2's correction to the basis limit and ωB97M-V's solvation. The separate reactants are the cluster alone, and the etchant with its waters, each at 1 mol/L but for water, which is pure. Every method's barrier is along the path whose top is the lowest found by ωB97M-V, though it may start from a minimum beside that path, and every method's highest free energy is on that same path, which needn't be the lowest by the other methods. These calculations missed their check against measurements. ωB97M-V's barriers are 13 kJ/mol (17%) off on average for molecules in water, and order 49 of 53 clearly different pairs rightly, but its differences are about as far off as the measured ones are large. Against films' etch rates it's 27 kJ/mol (30%) off for Si, Ge and their compounds, and 44 (54%) too low for metals' oxides. It orders only 24 of 35 clear pairs of films rightly, and wrongly makes nitride faster than silica in dilute HF, and Ge slower than Si in H₂O₂."], "members": [{"member": "Si(OH)₃–NHSiH₃", "ωB97M-V": 50.9, "PBE0-D3(BJ)": 56.6, "r²SCAN-D4": 41.3, "LC-ωPBE-D3(BJ)": 58.0, "ωB97M-V in C-PCM": 59.5}, {"member": "Si(NHSiH₃)(OH)₂–NHSiH₃", "ωB97M-V": 50.4, "PBE0-D3(BJ)": 55.5, "r²SCAN-D4": 42.8, "LC-ωPBE-D3(BJ)": 57.8, "ωB97M-V in C-PCM": 58.9}, {"member": "Si(NHSiH₃)₂(OH)–NHSiH₃", "ωB97M-V": 37.6, "PBE0-D3(BJ)": 50.5, "r²SCAN-D4": 35.8, "LC-ωPBE-D3(BJ)": 46.6, "ωB97M-V in C-PCM": 58.1}], "agreement": {"margin": 4.0, "all methods": {"on_each_member's_sign": {"agree": 3, "disagree": 0}, "on_each_pair's_order": {"agree": 0, "disagree": 0, "too_close_to_tell": 3}}, "PBE0-D3(BJ) against ωB97M-V": {"on_each_member's_sign": {"agree": 3, "disagree": 0}, "on_each_pair's_order": {"agree": 2, "disagree": 0, "too_close_to_tell": 1}, "mean_difference": 7.9, "mean_absolute_difference_as_percent_of_the_mean_size": 17.1, "mean_absolute_difference_in_changes_between_members_as_percent_of_their_mean_size": 58.6}, "r²SCAN-D4 against ωB97M-V": {"on_each_member's_sign": {"agree": 3, "disagree": 0}, "on_each_pair's_order": {"agree": 2, "disagree": 0, "too_close_to_tell": 1}, "mean_difference": -6.33, "mean_absolute_difference_as_percent_of_the_mean_size": 13.7, "mean_absolute_difference_in_changes_between_members_as_percent_of_their_mean_size": 58.6}, "LC-ωPBE-D3(BJ) against ωB97M-V": {"on_each_member's_sign": {"agree": 3, "disagree": 0}, "on_each_pair's_order": {"agree": 2, "disagree": 0, "too_close_to_tell": 1}, "mean_difference": 7.83, "mean_absolute_difference_as_percent_of_the_mean_size": 16.9, "mean_absolute_difference_in_changes_between_members_as_percent_of_their_mean_size": 14.3}, "ωB97M-V in C-PCM against ωB97M-V": {"on_each_member's_sign": {"agree": 3, "disagree": 0}, "on_each_pair's_order": {"agree": 0, "disagree": 0, "too_close_to_tell": 3}, "mean_difference": 12.5, "mean_absolute_difference_as_percent_of_the_mean_size": 27.1, "mean_absolute_difference_in_changes_between_members_as_percent_of_their_mean_size": 90.2}}}]}